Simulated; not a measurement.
{"subject": "a clean grain boundary", "material": "Si (diamond)", "boundary": "Σ65 (740)[001] symmetric tilt boundary", "method": "Plane-wave PAW DFT in our DFT code, at 0 K, without vibrations or spin–orbit coupling. The cell is a periodic bicrystal of 212 atoms, with two equivalent boundaries about 18 Å apart. r²SCAN relaxed its atoms (to 0.01 eV/Å, from a shaken start in place of the program's test for saddles) and its third vector, with the other two held at r²SCAN's bulk lattice. The boundary's energy is the bicrystal's excess over the perfect crystal, on the same k-points in the plane. The work of separation is the energy to part one boundary into two faces in the same repeat, so it has no plastic work and no larger reconstruction. The faces are as the cut leaves them, and may keep part of the boundary. r²SCAN relaxed the faces on a coarser mesh, and their energy is on the bicrystal's. The values in HSE06 and PBEsol are single points on r²SCAN's structures, scaled evenly to each method's own bulk volume. The bicrystal's mesh has 5 k-points (3 in HSE06), a Gaussian smearing of 0.01 eV is extrapolated to none, and the smooth cutoff's middle is 450 eV in r²SCAN, 300 eV in HSE06 and 450 eV in PBEsol. The search for lower electronic states was on for these energies.", "search": "Potentials only proposed the structures. 2,339 trials, many with annealing, varied the grains' slide and the boundary's number of atoms, in one coincidence cell alone. Most ran on Tersoff's and Kumagai's potentials for silicon, scaled to this lattice, and the learned potential PET-MAD ranked the best. The first two searches, which were independent, ended on the same energy. r²SCAN relaxed 3 candidates, and this is the lowest that ended soundly, or the simplest within 0.003 J/m² plus 0.7% of it. The cut is the weakest that the potential found among 124 flat and wavy ones, with the two weakest compared in r²SCAN.", "lab_check": "Our energies of semiconductors' boundaries have no lab check, as we found no usable measurement in Si or Ge.", "our_tests": "These are of samples from all our crystals. Of 62 boundaries searched again, about three times as long and from other seeds, 4 fell by 3 to 5% in energy and no other by over 1%. In 30, grains 1.7 times as thick changed the energy by 1.3% on average (at most 6.5%), and the excess volume by 0.03 Å (10% of its mean). Relaxing 13 again, with no symmetry and the program's own tolerances and test for saddles, left 12 within 0.5%, while one grain of the other transformed. On six, VASP's r²SCAN was within 3% of our DFT code's in the work of separation, and in the energy within 4%, or 0.003 J/m² for a twin of 0.02.", "doubts": ["Its work of separation is an upper bound, as a larger repeat or a further search may find a weaker cut."], "geometry": {"relation": "The upper grain is the lower one turned by 180° about the boundary's normal.", "disorientation_deg": 30.5, "lower_grain's_directions": {"x": "[001]", "y": "[4-70]"}, "r²SCAN_lattice_constants_A": [5.444, 5.444, 5.444], "in_series": ["symmetric tilt about [001], at 59.5° (the tilt angle, which is 0° on (100))"]}, "boundary_energy_J_m2": {"r²SCAN": 0.657, "HSE06": 0.648, "PBEsol": 0.553}, "work_of_separation_J_m2": {"r²SCAN": 2.62, "HSE06": 2.65, "PBEsol": 2.52}, "agreement": "The methods agree on the sign of the boundary's energy, and span 16% of r²SCAN's value. The methods agree on the sign of the work of separation, and span 5% of r²SCAN's value.", "r²SCAN_plain_faces": {"about": "r²SCAN relaxed the perfect crystal's slab, 14 Å thick or more and in its smallest repeat, at the flat cut on this plane that the potential found weakest. Where the grains' planes differ, it's the mean of their two slabs. The work to those faces is the work of that cleaving less the boundary's energy.", "work_of_cleaving_the_perfect_crystal_J_m2": 3.29, "work_of_separation_to_those_faces_J_m2": 2.63}, "r²SCAN_form": {"about": "A bond joins atoms within 2.95 Å. An atom is disturbed if its nearest shells, of twelve or more atoms, lie, as a root mean square, over a tenth of the shortest bond from their places in either grain. A hole's radius is the distance from its middle to the nearest nucleus. Counts are for one boundary.", "excess_volume_A3_per_A2": 0.03, "repeat_in_coincidence_cells": 1, "repeat's_area_A2": 119.5, "the_boundary's_plane_is": "no mirror or glide plane", "disturbed_atoms_per_nm2": 37.7, "net_bonds_missing_per_nm2": 0.0, "bonds_cut_in_separation_per_nm2": 11.7, "shortest_distances_A": {"bicrystal": {"Si–Si": 2.29}, "bulk": {"Si–Si": 2.36}}, "roomiest_hole's_radius_A": {"bicrystal": 2.52, "bulk": 2.36}}, "r²SCAN_sites": {"about": "The 12 most disturbed of the boundary's unlike sites, and then the bulk's.", "columns": ["element", "height_over_the_boundary_A", "in_each_repeat", "bonds", "shortest_bond_A", "mean_bond_A", "voronoi_volume_A3"], "rows": [["Si", 0.0, 1, 4, 2.3, 2.34, 19.7], ["Si", 0.0, 1, 4, 2.34, 2.38, 20.6], ["Si", 0.0, 1, 4, 2.31, 2.35, 19.8], ["Si", 0.76, 2, 4, 2.31, 2.34, 19.7], ["Si", 0.74, 2, 4, 2.3, 2.33, 19.3], ["Si", 0.77, 2, 4, 2.34, 2.36, 20.4], ["Si", 0.97, 2, 4, 2.3, 2.34, 19.7], ["Si", 0.98, 2, 4, 2.31, 2.35, 20.1], ["Si", 1.1, 2, 4, 2.33, 2.37, 20.8], ["Si", 1.17, 2, 4, 2.36, 2.43, 22.6], ["Si", 1.14, 2, 4, 2.35, 2.41, 22.0], ["Si", 1.89, 2, 4, 2.34, 2.37, 20.8], ["Si", "bulk", null, 4, 2.36, 2.36, 20.2]]}, "band_edges_eV": {"about": "The bicrystal's levels are of its sampled k-points alone, which can miss their extremes by tenths of an eV, and a level within about 0.05 eV of an edge can't be told from it. The grains' edges are the perfect crystal's, aligned by the potentials at the atoms in their middles, and where the grains differ, the edge nearer to midgap is taken, and their offset alone narrows the cell's gap. A level beyond its edge, or a gap wider than the crystal's, comes from that sampling or the thin grains, and means only that no level was found in the gap there.", "r²SCAN": {"gap": 0.86, "the_perfect_crystal's_gap": 0.78, "highest_filled_level_over_the_valence_edge": 0.0, "lowest_empty_level_over_the_conduction_edge": 0.08}, "HSE06": {"gap": 1.23, "the_perfect_crystal's_gap": 1.14, "highest_filled_level_over_the_valence_edge": 0.0, "lowest_empty_level_over_the_conduction_edge": 0.09}, "PBEsol": {"gap": 0.59, "the_perfect_crystal's_gap": 0.48, "highest_filled_level_over_the_valence_edge": -0.01, "lowest_empty_level_over_the_conduction_edge": 0.1}}, "r²SCAN_other_forms": [{"repeat_in_coincidence_cells": 1, "boundary_energy_J_m2": 0.674, "excess_volume_A3_per_A2": 0.03}, {"repeat_in_coincidence_cells": 1, "boundary_energy_J_m2": 0.708, "excess_volume_A3_per_A2": 0.03}], "r²SCAN_structure": {"about": "The relaxed bicrystal, in Cartesian Å. One boundary lies at z = 17.92, and the other at about 0.", "cell": [[5.444, 0.0, 0.0], [2.722, 21.946, 0.0], [0.0, 0.0, 35.845]], "atoms": ["Si 4.08 21.94 0.00", "Si 1.36 7.91 0.00", "Si 6.81 15.90 0.00", "Si 4.98 1.34 0.74", "Si 3.21 9.24 0.76", "Si 4.98 17.27 0.77", "Si 0.71 3.31 0.97", "Si 2.03 11.22 0.98", "Si 6.30 19.17 1.10", "Si 4.64 5.09 1.14", "Si 3.55 13.01 1.17", "Si 5.00 20.95 1.86", "Si 5.94 6.90 1.89", "Si 2.27 14.87 1.89", "Si 3.57 0.84 2.50", "Si 4.65 8.76 2.53", "Si 3.63 16.67 2.59", "Si 2.11 2.72 2.78", "Si 6.12 10.63 2.84", "Si 7.66 18.55 2.96", "Si 3.42 4.60 3.15", "Si 4.81 12.53 3.20", "Si 3.53 20.41 3.60", "Si 2.01 6.42 3.69", "Si 6.26 14.33 3.74", "Si 4.93 0.31 4.26", "Si 3.35 8.26 4.35", "Si 4.94 16.18 4.42", "Si 0.78 2.23 4.64", "Si 2.03 10.16 4.73", "Si 6.28 18.06 4.85", "Si 4.82 4.09 5.04", "Si 3.46 12.00 5.14", "Si 4.90 19.89 5.44", "Si 6.16 5.92 5.60", "Si 2.11 13.84 5.67", "Si 6.22 21.75 6.02", "Si 4.79 7.76 6.14", "Si 3.51 15.67 6.22", "Si 2.16 1.71 6.46", "Si 6.14 9.64 6.61", "Si 7.61 17.54 6.73", "Si 3.49 3.58 6.93", "Si 4.79 11.50 7.06", "Si 3.52 19.39 7.29", "Si 2.10 5.42 7.46", "Si 6.19 13.33 7.55", "Si 7.61 21.25 7.83", "Si 3.46 7.27 8.00", "Si 4.84 15.18 8.09", "Si 0.78 1.20 8.27", "Si 2.08 9.12 8.47", "Si 6.22 17.03 8.58", "Si 4.87 3.07 8.78", "Si 3.44 10.97 8.96", "Si 4.87 18.88 9.14", "Si 0.77 4.92 9.34", "Si 2.08 12.82 9.45", "Si 6.22 20.75 9.65", "Si 4.84 6.77 9.84", "Si 3.46 14.68 9.92", "Si 2.16 0.70 10.09", "Si 6.19 8.62 10.37", "Si 2.10 16.53 10.46", "Si 3.52 2.56 10.63", "Si 4.79 10.45 10.86", "Si 3.49 18.36 10.99", "Si 2.17 4.40 11.19", "Si 6.14 12.31 11.31", "Si 7.60 20.24 11.46", "Si 3.51 6.28 11.70", "Si 4.79 14.18 11.78", "Si 0.78 0.19 11.90", "Si 2.11 8.11 12.25", "Si 6.16 16.02 12.32", "Si 4.90 2.06 12.48", "Si 3.46 9.94 12.79", "Si 4.82 17.86 12.89", "Si 0.84 3.88 13.07", "Si 2.03 11.78 13.19", "Si 6.22 19.72 13.28", "Si 4.94 5.77 13.50", "Si 3.35 13.68 13.57", "Si 4.93 21.63 13.66", "Si 6.26 7.62 14.18", "Si 2.01 15.53 14.23", "Si 3.53 1.54 14.32", "Si 4.81 9.42 14.72", "Si 3.42 17.35 14.77", "Si 2.22 3.40 14.96", "Si 6.12 11.31 15.08", "Si 7.56 19.23 15.14", "Si 3.63 5.27 15.33", "Si 4.65 13.18 15.39", "Si 3.57 21.10 15.43", "Si 2.27 7.08 16.03", "Si 5.94 15.04 16.03", "Si 5.00 1.00 16.06", "Si 3.55 8.93 16.76", "Si 4.64 16.85 16.78", "Si 0.85 2.78 16.82", "Si 2.03 10.73 16.95", "Si 6.15 18.64 16.95", "Si 4.98 4.68 17.15", "Si 3.21 12.71 17.16", "Si 4.98 20.60 17.19", "Si 4.08 0.00 17.92", "Si 6.81 14.04 17.92", "Si 1.36 6.05 17.92", "Si 3.19 20.60 18.66", "Si 4.96 12.71 18.68", "Si 3.19 4.68 18.69", "Si 7.46 18.64 18.89", "Si 6.14 10.73 18.90", "Si 1.87 2.78 19.02", "Si 3.53 16.85 19.07", "Si 4.62 8.93 19.09", "Si 3.16 1.00 19.78", "Si 2.22 15.04 19.81", "Si 5.90 7.08 19.82", "Si 4.60 21.10 20.42", "Si 3.51 13.18 20.45", "Si 4.54 5.27 20.51", "Si 6.05 19.23 20.71", "Si 2.05 11.31 20.77", "Si 0.50 3.40 20.89", "Si 4.74 17.35 21.07", "Si 3.36 9.42 21.12", "Si 4.64 1.54 21.53", "Si 6.16 15.53 21.61", "Si 1.91 7.62 21.66", "Si 3.24 21.63 22.19", "Si 4.82 13.68 22.27", "Si 3.22 5.77 22.34", "Si 7.39 19.72 22.56", "Si 6.14 11.78 22.66", "Si 1.88 3.88 22.78", "Si 3.35 17.86 22.96", "Si 4.70 9.94 23.06", "Si 3.27 2.06 23.36", "Si 2.00 16.02 23.52", "Si 6.06 8.11 23.59", "Si 1.94 0.19 23.94", "Si 3.38 14.18 24.06", "Si 4.66 6.28 24.14", "Si 6.01 20.24 24.38", "Si 2.02 12.31 24.53", "Si 0.55 4.40 24.65", "Si 4.68 18.36 24.85", "Si 3.38 10.45 24.98", "Si 4.65 2.56 25.21", "Si 6.06 16.53 25.38", "Si 1.98 8.62 25.48", "Si 0.56 0.70 25.75", "Si 4.71 14.68 25.92", "Si 3.33 6.77 26.01", "Si 7.39 20.75 26.20", "Si 6.09 12.82 26.40", "Si 1.95 4.92 26.50", "Si 3.29 18.88 26.70", "Si 4.72 10.97 26.88", "Si 3.29 3.07 27.07", "Si 7.39 17.03 27.26", "Si 6.09 9.12 27.37", "Si 1.94 1.20 27.57", "Si 3.33 15.18 27.76", "Si 4.71 7.27 27.85", "Si 6.01 21.25 28.02", "Si 1.98 13.33 28.29", "Si 6.06 5.42 28.39", "Si 4.65 19.39 28.56", "Si 3.38 11.50 28.78", "Si 4.68 3.58 28.91", "Si 6.00 17.54 29.11", "Si 2.02 9.64 29.24", "Si 0.56 1.71 29.39", "Si 4.66 15.67 29.63", "Si 3.38 7.76 29.71", "Si 7.39 21.75 29.82", "Si 6.06 13.84 30.18", "Si 2.00 5.92 30.25", "Si 3.27 19.89 30.40", "Si 4.70 12.00 30.71", "Si 3.35 4.09 30.81", "Si 7.33 18.06 30.99", "Si 6.14 10.16 31.11", "Si 1.95 2.23 31.20", "Si 3.22 16.18 31.43", "Si 4.82 8.26 31.49", "Si 3.24 0.31 31.58", "Si 1.91 14.33 32.10", "Si 6.16 6.42 32.16", "Si 4.64 20.41 32.24", "Si 3.36 12.53 32.65", "Si 4.74 4.60 32.69", "Si 5.95 18.55 32.88", "Si 2.05 10.63 33.00", "Si 0.61 2.72 33.06", "Si 4.54 16.67 33.26", "Si 3.51 8.76 33.31", "Si 4.60 0.84 33.35", "Si 5.90 14.87 33.95", "Si 2.22 6.90 33.96", "Si 3.16 20.95 33.99", "Si 4.62 13.01 34.68", "Si 3.53 5.09 34.70", "Si 7.31 19.17 34.75", "Si 6.14 11.22 34.87", "Si 2.01 3.31 34.87", "Si 3.19 17.27 35.07", "Si 4.96 9.24 35.09", "Si 3.19 1.34 35.11"]}, "notes_on_the_results": {"doubts": ["In r²SCAN, HSE06 and PBEsol the cleaved cell is spin-polarised."]}, "run_times": ["search for the boundary's low forms, on Tersoff's potential for silicon (in LAMMPS) and the learned potential PET-MAD: 2,145 s on 16 vCPUs (AMD EPYC).", "search for the boundary's low forms, on Kumagai's potential for silicon (in LAMMPS) and the learned potential PET-MAD: 1,487 s on 16 vCPUs (AMD EPYC).", "r²SCAN relaxation of the bulk, in our DFT code (2 atoms): 4 s on 16 vCPUs (AMD EPYC).", "r²SCAN relaxation of one form of the boundary, with single points of it and of the perfect crystal, in our DFT code, 3 runs (212 atoms): 252 to 336 s each on 16 vCPUs (AMD EPYC 9755).", "r²SCAN single points of the bicrystal and the perfect crystal, in our DFT code, 3 runs (212 atoms): 150 to 305 s each on 32 vCPUs (AMD EPYC, AMD EPYC 9755).", "search for the weakest cut, on the learned potential PET-MAD (212 atoms): 238 s on 16 vCPUs (AMD EPYC).", "r²SCAN relaxation and single point of the cleaved cell, in our DFT code, 2 runs (212 atoms): 1,511 to 1,903 s each on 32 vCPUs (Intel Xeon).", "HSE06 relaxation of the bulk, in our DFT code (2 atoms): 17 s on 16 vCPUs (AMD EPYC).", "HSE06 single points of the bicrystal and the perfect crystal, in our DFT code (212 atoms): 44 s on one H100.", "HSE06 single point of the cleaved cell, in our DFT code (212 atoms): 46 s on one H100.", "PBEsol relaxation of the bulk, in our DFT code (2 atoms): 4 s on 16 vCPUs (AMD EPYC).", "PBEsol single points of the bicrystal and the perfect crystal, in our DFT code (212 atoms): 640 s on 16 vCPUs (Intel Xeon).", "PBEsol single point of the cleaved cell, in our DFT code (212 atoms): 376 s on 32 vCPUs (Intel Xeon).", "search for the perfect crystal's weakest flat cut, on the learned potential PET-MAD (84 atoms): 47 s on 8 vCPUs (AMD EPYC).", "r²SCAN relaxation and single point of the cleaved cell, in our DFT code (84 atoms): 841 s on 16 vCPUs (AMD EPYC 9755)."]}